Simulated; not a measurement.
{"material": "Ccce AuSn₄(010) on P4₂/mnm MgH₂(100)", "family": "metals on semiconductors and insulators", "design": {"substrate": "MgH2", "film": "AuSn4", "fit": 1}, "method": "One abrupt interface between two stoichiometric slabs in vacuum, at 0 K, with the film strained to the substrate. Indices are on the axes of each space group's standard setting. Each crystal was relaxed beforehand in r²SCAN+rVV10 in VASP. The learned potential PET-MAD ranked its faces and endings, and with D3 chose the arrangement, and but for magnetic metals and some other magnets set the film's thinning and inner displacements and each slab's far face, which DFT holds as they are. r²SCAN+rVV10 in our DFT code (PAW, 480 eV, dipole correction) relaxed up to 6 Å on each side of the interface, and the same atoms of each slab alone, for up to three pairs of endings. The values are those of the pair with the highest work of separation less the cost of its two cuts, which is the potential's less what the bare slabs gain in DFT. Band edges are those of the unstrained bulk crystals in HSE06, plus any spin–orbit shift from r²SCAN in VASP, lined up by the atoms' potentials in each slab's middle, and followed to the interface along any field there.", "check_against_measurements": {"summary": "The barriers were compared with published measurements on 249 pairs, whatever face was measured and with a pair's two barriers related by its measured gap, and were 0.45 eV off for electrons and 0.53 for holes (root mean square), with the largest misses on wide gaps. Their differences between two substrates under one metal beat predicting none, though for electrons only narrowly without the gaps of over 5 eV, but those between two metals on one substrate didn't: they were 0.44 eV off against 0.38, though 70% of those measured at 0.2 eV or more had the right sign. The works were compared with those of 62 pairs, mostly from liquid drops on ceramics or glass and then raised by 28% (the median by which the solid metals' calculated surface energies exceed their liquids' measured surface tensions), and were 0.76 J/m² too high on average, most of all on nitrides, SiC and diamond, and their differences were worse than predicting none (1.04 against 0.54 J/m²). The dipole is unchecked. Where two metals' barriers were calculated to differ by 0.65 eV or more, the measured difference was typically a third of that, so a ranking of metals is the calculation's, and may not hold in real contacts. The 25 electron barriers that were calculated at 0.6 eV or less, with 1.5 eV or more for holes, were 0.5 eV too low on average. About a fifth of the library was added after this comparison: most of its magnets, ordered alloys and semimetals, every crystal of over 24 atoms, and those with Pr, Nd or a noble gas. Eleven electron barriers with those metals, seven of them Cr's, were then 0.77 eV off, or 0.43 without Cr on BN, which was 2.2 eV too low. Three more were stopped unfinished.", "properties": {"electron barrier": {"bar": "missed, with an error in a change of substrate of 0.63 eV, against a bar of 0.40 and 1.31 for predicting no change", "least_change_taken_as_resolved": "0.65 eV"}, "hole barrier": {"bar": "missed, with an error in a change of substrate of 0.80 eV, against a bar of 0.40 and 1.71 for predicting no change", "least_change_taken_as_resolved": "0.8 eV"}}, "failed": {"a barrier's change between two metals on one substrate": "an error of 0.44 eV, against a bar of 0.40 and 0.38 for predicting no change", "work of separation": "an error in a change of 1.04 J/m², against a bar of 0.45 and 0.54 for predicting no change"}}, "known_limit": "Against measurements of liquid metals on crystals with a gap, this method's works of separation did worse than predicting no change. They are those of ideal, clean faces, and can be many times the measured ones, above all on diamond, SiC and nitrides.", "warnings": ["Nothing tests whether the two crystals would react, or whether this interface could be grown. Other faces, endings or oxygen contents can give very different values."], "substrate": {"formula": "MgH2", "space_group": "P4_2/mnm", "lattice_lengths_A": [4.468, 4.468, 2.988], "face": "(100)", "cells_in_the_ending": 1, "outer_planes_before_relaxing": "H, Mg at 0.9 Å, H at 1.7 Å, H at 2.2 Å", "hse06_gap_eV": 4.88, "r2scan_rvv10_gap_without_spin_orbit_coupling_eV": 4.37, "spin_orbit_coupling_included": false, "bare_ionisation_energy_eV": 7.32, "bare_electron_affinity_eV": 2.44}, "film": {"formula": "AuSn4", "space_group": "Ccce", "lattice_lengths_A": [6.533, 11.803, 6.516], "face": "(010)", "cells_in_the_ending": 1, "outer_planes_before_relaxing": "Au, Sn₄ at 1.5 Å", "note": "The lattice lengths are the unstrained crystal's, and the bare levels the strained film's.", "bare_work_function_eV": 4.15}, "fit": "2 cells of AuSn₄(010) on 6 of MgH₂(100), with [10-1] along [010], in 80.1 Å² and 202 atoms; the film is strained by −2.8% and −3.2% in the plane and +3.4% along its normal", "values": {"electron_barrier_eV": 1.5, "hole_barrier_eV": 3.38, "work_of_separation_J_per_m2": 0.55, "shortest_distance_across_A": 1.7, "interface_dipole_eV": 0.21}, "standard_errors": {}, "definitions": {"electron_barrier_eV": "The substrate's conduction edge less the Fermi level.", "hole_barrier_eV": "The Fermi level less the substrate's valence edge.", "work_of_separation_J_per_m2": "The energy to part the interface into two relaxed slabs, with the film still strained.", "shortest_distance_across_A": "The shortest distance between an atom of the substrate and one of the film.", "interface_dipole_eV": "How far joining raises the film's levels against the substrate's, from where a common vacuum level puts them."}, "search": ["the learned potential PET-MAD, with D3's dispersion, relaxed 32 placings, and has a work of separation of 0.60 J/m² for this one", "MgH₂ ends, before relaxing and in one cell of its face, in H, Mg at 0.9 Å, H at 1.7 Å, H at 2.2 Å", "AuSn₄ ends, before relaxing and in one cell of its face, in Au, Sn₄ at 1.5 Å"], "other_endings": [], "bonding": "shortest distance across 1.70 Å (Au–H, the film's atom first); contacts within 1.17 times their covalent radii and 0.7 Å of both atoms' shortest: Au–H 2.5 per nm² at 1.70 Å", "structure": {"cell_A": [[0.0, 8.935, 0.0], [-8.963, 0.0, 0.0], [0.0, 0.0, 46.08]], "symbols": "H Mg H H Mg H H Mg H H Mg H H Mg H H Mg H H Mg H H Mg H H Mg H H Mg H H Mg H H Mg H H Mg H H Mg H H Mg H H Mg H H Mg H H Mg H H Mg H H Mg H H Mg H H Mg H H Mg H H Mg H H Mg H H Mg H H Mg H H Mg H H Mg H H Mg H H Mg H H Mg H H Mg H H Mg H H Mg H H Mg H H Mg H H Mg H H Mg H H Mg H H Mg H H Mg H H Mg H H Mg H H Mg H H Mg H H Mg H H Mg H H Mg H H Mg H H Mg H H Mg H H Mg H H Mg H Au Sn Sn Sn Sn Sn Sn Sn Sn Au Au Sn Sn Sn Sn Sn Sn Sn Sn Au Au Sn Sn Sn Sn Sn Sn Sn Sn Au Au Sn Sn Sn Sn Sn Sn Sn Sn Au", "substrate_atoms": 162, "positions_from_the_learned_potential_A": [[-4.49, 0.66, 7.09], [-5.98, 0.1, 8.06], [-4.48, 3.49, 8.89], [-5.97, 1.29, 9.52], [-4.48, 2.23, 10.33], [-5.97, 3.11, 11.2], [-4.48, 0.88, 11.7], [-5.98, 0.0, 12.55], [-4.48, 3.6, 13.42], [-5.98, 1.36, 13.91], [-4.48, 2.23, 14.79], [-5.98, 3.11, 15.66], [-4.48, 0.87, 16.15], [-5.98, 0.0, 17.02], [-4.48, 3.6, 17.89], [-5.98, 1.36, 18.38], [-4.48, 2.23, 19.25], [-5.98, 3.11, 20.12], [-4.48, 0.87, 20.61], [-5.97, 8.93, 21.45], [-4.48, 3.58, 22.32], [-5.97, 1.32, 22.86], [-4.48, 2.25, 23.66], [-6.03, 3.18, 24.47], [-4.38, 1.01, 25.1], [-5.81, 8.92, 25.84], [-4.69, 3.1, 26.52], [-4.49, 5.13, 7.09], [-5.98, 4.57, 8.06], [-4.48, 7.96, 8.89], [-5.97, 5.76, 9.52], [-4.48, 6.7, 10.33], [-5.97, 7.57, 11.2], [-4.48, 5.34, 11.7], [-5.98, 4.47, 12.55], [-4.48, 8.06, 13.42], [-5.98, 5.83, 13.91], [-4.48, 6.7, 14.79], [-5.98, 7.57, 15.66], [-4.48, 5.34, 16.15], [-5.98, 4.47, 17.02], [-4.48, 8.06, 17.89], [-5.98, 5.83, 18.38], [-4.48, 6.7, 19.25], [-5.98, 7.57, 20.12], [-4.48, 5.34, 20.61], [-5.98, 4.46, 21.44], [-4.48, 8.04, 22.33], [-5.97, 5.75, 22.89], [-4.47, 6.68, 23.68], [-5.97, 7.6, 24.51], [-4.52, 5.41, 25.2], [-6.14, 4.46, 25.82], [-4.42, 8.23, 26.83], [-1.5, 0.66, 7.09], [-2.99, 0.1, 8.06], [-1.5, 3.49, 8.89], [-2.99, 1.29, 9.52], [-1.49, 2.23, 10.33], [-2.99, 3.11, 11.2], [-1.49, 0.88, 11.7], [-2.99, 0.0, 12.55], [-1.49, 3.6, 13.42], [-2.99, 1.36, 13.91], [-1.49, 2.23, 14.79], [-2.99, 3.11, 15.66], [-1.49, 0.87, 16.15], [-2.99, 0.0, 17.02], [-1.49, 3.6, 17.89], [-2.99, 1.36, 18.38], [-1.49, 2.23, 19.25], [-2.99, 3.11, 20.12], [-1.49, 0.87, 20.61], [-2.99, 8.93, 21.45], [-1.49, 3.57, 22.32], [-2.98, 1.33, 22.85], [-1.5, 2.22, 23.68], [-2.99, 3.15, 24.53], [-1.45, 0.95, 25.2], [-2.92, 8.84, 25.95], [-1.55, 3.76, 26.83], [-1.5, 5.13, 7.09], [-2.99, 4.57, 8.06], [-1.5, 7.96, 8.89], [-2.99, 5.76, 9.52], [-1.49, 6.7, 10.33], [-2.99, 7.57, 11.2], [-1.49, 5.34, 11.7], [-2.99, 4.47, 12.55], [-1.49, 8.06, 13.42], [-2.99, 5.83, 13.91], [-1.49, 6.7, 14.79], [-2.99, 7.57, 15.66], [-1.49, 5.34, 16.15], [-2.99, 4.47, 17.02], [-1.49, 8.06, 17.89], [-2.99, 5.83, 18.38], [-1.49, 6.7, 19.25], [-2.99, 7.57, 20.12], [-1.49, 5.34, 20.61], [-2.99, 4.46, 21.46], [-1.49, 8.05, 22.32], [-3.0, 5.79, 22.86], [-1.49, 6.72, 23.66], [-2.99, 7.62, 24.53], [-1.59, 5.48, 25.1], [-3.06, 4.37, 25.96], [-1.28, 7.58, 26.52], [-7.47, 0.66, 7.09], [-0.0, 0.1, 8.06], [-7.47, 3.49, 8.89], [-8.96, 1.29, 9.52], [-7.47, 2.23, 10.33], [-8.96, 3.11, 11.2], [-7.47, 0.88, 11.7], [0.0, 0.0, 12.55], [-7.47, 3.6, 13.42], [0.0, 1.36, 13.91], [-7.47, 2.23, 14.79], [0.0, 3.11, 15.66], [-7.47, 0.87, 16.15], [0.0, 0.0, 17.02], [-7.47, 3.6, 17.89], [0.0, 1.36, 18.38], [-7.47, 2.23, 19.25], [0.0, 3.11, 20.12], [-7.47, 0.87, 20.61], [-0.0, 8.93, 21.45], [-7.48, 3.58, 22.3], [-0.0, 1.29, 22.89], [-7.48, 2.24, 23.63], [-0.01, 3.14, 24.51], [-7.37, 1.04, 25.18], [-8.8, 8.93, 25.82], [-7.72, 3.72, 26.86], [-7.47, 5.13, 7.09], [-0.0, 4.57, 8.06], [-7.47, 7.96, 8.89], [-8.96, 5.76, 9.52], [-7.47, 6.7, 10.33], [-8.96, 7.57, 11.2], [-7.47, 5.34, 11.7], [0.0, 4.47, 12.55], [-7.47, 8.06, 13.42], [0.0, 5.83, 13.91], [-7.47, 6.7, 14.79], [0.0, 7.57, 15.66], [-7.47, 5.34, 16.15], [0.0, 4.47, 17.02], [-7.47, 8.06, 17.89], [0.0, 5.83, 18.38], [-7.47, 6.7, 19.25], [0.0, 7.57, 20.12], [-7.47, 5.34, 20.61], [-0.01, 4.46, 21.45], [-7.46, 8.04, 22.3], [-0.0, 5.78, 22.87], [-7.46, 6.71, 23.63], [-8.91, 7.65, 24.47], [-7.57, 5.51, 25.18], [-0.17, 4.46, 25.84], [-7.22, 8.19, 26.86], [-0.74, 3.52, 38.99], [-3.22, 2.94, 38.33], [-7.21, 4.1, 38.34], [-5.78, 1.56, 38.39], [-4.64, 5.47, 38.39], [-2.24, 3.51, 35.57], [-8.18, 3.54, 35.57], [-5.23, 2.0, 35.52], [-5.2, 5.04, 35.51], [-7.45, 5.75, 33.9], [-7.46, 1.28, 33.9], [-5.25, 0.52, 32.32], [-5.25, 6.41, 32.24], [-3.77, 3.5, 32.34], [-6.77, 3.48, 32.1], [-5.3, 1.32, 29.52], [-5.3, 6.08, 29.33], [-2.67, 3.68, 29.66], [-7.57, 3.68, 28.96], [-4.86, 3.72, 28.1], [-5.22, 7.98, 38.99], [-7.7, 7.4, 38.33], [-2.73, 8.57, 38.34], [-1.3, 6.03, 38.39], [-0.16, 1.0, 38.39], [-6.72, 7.97, 35.57], [-3.7, 8.01, 35.57], [-0.75, 6.47, 35.52], [-0.72, 0.58, 35.51], [-2.97, 1.28, 33.9], [-2.97, 5.75, 33.9], [-0.7, 4.98, 32.32], [-0.69, 1.94, 32.24], [-8.14, 7.93, 32.1], [-2.18, 7.98, 32.33], [-0.65, 5.79, 29.52], [-0.68, 1.62, 29.33], [-7.36, 8.16, 28.98], [-3.3, 8.13, 29.66], [-1.11, 8.19, 28.11]], "relaxed_positions_A": [[-4.49, 0.66, 7.09], [-5.98, 0.1, 8.06], [-4.48, 3.49, 8.89], [-5.97, 1.29, 9.52], [-4.48, 2.23, 10.33], [-5.97, 3.11, 11.2], [-4.48, 0.88, 11.7], [-5.98, 0.0, 12.55], [-4.48, 3.6, 13.42], [-5.98, 1.36, 13.91], [-4.48, 2.23, 14.79], [-5.98, 3.11, 15.66], [-4.48, 0.87, 16.15], [-5.98, 0.0, 17.02], [-4.48, 3.6, 17.89], [-5.98, 1.36, 18.38], [-4.48, 2.23, 19.25], [-5.98, 3.11, 20.12], [-4.48, 0.87, 20.61], [-5.97, 8.93, 21.49], [-4.48, 3.57, 22.34], [-5.98, 1.34, 22.88], [-4.49, 2.24, 23.73], [-6.02, 3.21, 24.5], [-4.37, 0.98, 25.18], [-5.8, 8.87, 25.9], [-4.76, 3.05, 26.66], [-4.49, 5.13, 7.09], [-5.98, 4.57, 8.06], [-4.48, 7.96, 8.89], [-5.97, 5.76, 9.52], [-4.48, 6.7, 10.33], [-5.97, 7.57, 11.2], [-4.48, 5.34, 11.7], [-5.98, 4.47, 12.55], [-4.48, 8.06, 13.42], [-5.98, 5.83, 13.91], [-4.48, 6.7, 14.79], [-5.98, 7.57, 15.66], [-4.48, 5.34, 16.15], [-5.98, 4.47, 17.02], [-4.48, 8.06, 17.89], [-5.98, 5.83, 18.38], [-4.48, 6.7, 19.25], [-5.98, 7.57, 20.12], [-4.48, 5.34, 20.61], [-5.98, 4.46, 21.48], [-4.47, 8.02, 22.34], [-5.97, 5.78, 22.9], [-4.45, 6.67, 23.75], [-5.92, 7.65, 24.47], [-4.54, 5.38, 25.26], [-6.19, 4.43, 25.94], [-4.4, 8.13, 26.86], [-1.5, 0.66, 7.09], [-2.99, 0.1, 8.06], [-1.5, 3.49, 8.89], [-2.99, 1.29, 9.52], [-1.49, 2.23, 10.33], [-2.99, 3.11, 11.2], [-1.49, 0.88, 11.7], [-2.99, 0.0, 12.55], [-1.49, 3.6, 13.42], [-2.99, 1.36, 13.91], [-1.49, 2.23, 14.79], [-2.99, 3.11, 15.66], [-1.49, 0.87, 16.15], [-2.99, 0.0, 17.02], [-1.49, 3.6, 17.89], [-2.99, 1.36, 18.38], [-1.49, 2.23, 19.25], [-2.99, 3.11, 20.12], [-1.49, 0.87, 20.61], [-2.99, 8.93, 21.49], [-1.51, 3.55, 22.34], [-2.99, 1.34, 22.87], [-1.52, 2.21, 23.75], [-3.02, 3.16, 24.58], [-1.43, 0.92, 25.25], [-2.87, 8.81, 26.09], [-1.57, 3.65, 26.86], [-1.5, 5.13, 7.09], [-2.99, 4.57, 8.06], [-1.5, 7.96, 8.89], [-2.99, 5.76, 9.52], [-1.49, 6.7, 10.33], [-2.99, 7.57, 11.2], [-1.49, 5.34, 11.7], [-2.99, 4.47, 12.55], [-1.49, 8.06, 13.42], [-2.99, 5.83, 13.91], [-1.49, 6.7, 14.79], [-2.99, 7.57, 15.66], [-1.49, 5.34, 16.15], [-2.99, 4.47, 17.02], [-1.49, 8.06, 17.89], [-2.99, 5.83, 18.38], [-1.49, 6.7, 19.25], [-2.99, 7.57, 20.12], [-1.49, 5.34, 20.61], [-2.99, 4.46, 21.49], [-1.49, 8.04, 22.34], [-2.98, 5.81, 22.87], [-1.48, 6.71, 23.73], [-2.95, 7.62, 24.59], [-1.6, 5.45, 25.18], [-3.1, 4.33, 26.09], [-1.2, 7.52, 26.66], [-7.47, 0.66, 7.09], [-0.0, 0.1, 8.06], [-7.47, 3.49, 8.89], [-8.96, 1.29, 9.52], [-7.47, 2.23, 10.33], [-8.96, 3.11, 11.2], [-7.47, 0.88, 11.7], [0.0, 0.0, 12.55], [-7.47, 3.6, 13.42], [0.0, 1.36, 13.91], [-7.47, 2.23, 14.79], [0.0, 3.11, 15.66], [-7.47, 0.87, 16.15], [0.0, 0.0, 17.02], [-7.47, 3.6, 17.89], [0.0, 1.36, 18.38], [-7.47, 2.23, 19.25], [0.0, 3.11, 20.12], [-7.47, 0.87, 20.61], [0.0, 8.93, 21.48], [-7.48, 3.57, 22.32], [-0.01, 1.31, 22.9], [-7.49, 2.26, 23.71], [-0.06, 3.18, 24.47], [-7.36, 1.07, 25.22], [-8.74, 8.9, 25.93], [-7.72, 3.65, 26.77], [-7.47, 5.13, 7.09], [-0.0, 4.57, 8.06], [-7.47, 7.96, 8.89], [-8.96, 5.76, 9.52], [-7.47, 6.7, 10.33], [-8.96, 7.57, 11.2], [-7.47, 5.34, 11.7], [0.0, 4.47, 12.55], [-7.47, 8.06, 13.42], [0.0, 5.83, 13.91], [-7.47, 6.7, 14.79], [0.0, 7.57, 15.66], [-7.47, 5.34, 16.15], [0.0, 4.47, 17.02], [-7.47, 8.06, 17.89], [0.0, 5.83, 18.38], [-7.47, 6.7, 19.25], [0.0, 7.57, 20.12], [-7.47, 5.34, 20.61], [-0.01, 4.46, 21.49], [-7.46, 8.03, 22.32], [0.01, 5.8, 22.88], [-7.45, 6.72, 23.71], [-8.92, 7.68, 24.5], [-7.57, 5.53, 25.22], [-0.17, 4.41, 25.9], [-7.22, 8.1, 26.75], [-0.74, 3.56, 39.05], [-3.23, 2.98, 38.39], [-7.22, 4.14, 38.4], [-5.79, 1.61, 38.45], [-4.65, 5.52, 38.45], [-2.25, 3.55, 35.63], [-8.19, 3.59, 35.63], [-5.23, 2.05, 35.58], [-5.21, 5.09, 35.58], [-7.46, 5.8, 33.96], [-7.46, 1.33, 33.96], [-5.26, 0.6, 32.36], [-5.22, 6.42, 32.32], [-3.75, 3.54, 32.37], [-6.8, 3.57, 32.26], [-5.3, 1.25, 29.51], [-5.25, 6.1, 29.37], [-2.69, 3.64, 29.66], [-7.56, 3.65, 29.3], [-4.95, 3.7, 28.22], [-5.22, 8.03, 39.05], [-7.71, 7.45, 38.39], [-2.74, 8.61, 38.4], [-1.31, 6.08, 38.45], [-0.17, 1.05, 38.45], [-6.73, 8.02, 35.63], [-3.7, 8.05, 35.63], [-0.75, 6.52, 35.58], [-0.72, 0.62, 35.58], [-2.98, 1.33, 33.96], [-2.98, 5.8, 33.96], [-0.74, 5.08, 32.36], [-0.7, 1.96, 32.32], [-8.14, 7.99, 32.25], [-2.22, 8.04, 32.37], [-0.7, 5.72, 29.5], [-0.69, 1.63, 29.38], [-7.37, 8.09, 29.32], [-3.28, 8.14, 29.66], [-1.02, 8.18, 28.21]], "largest_force_eV_per_A": 0.047}, "run_times": ["structure search with the learned potential PET-MAD and D3 (202 atoms): 235 s on 16 vCPUs (Intel Xeon).", "r²SCAN+rVV10 potentials and edges of a bulk crystal in our DFT code (6 atoms): 4 s on 16 vCPUs (AMD EPYC).", "HSE06 band edges of a bulk crystal in our DFT code (6 atoms): 4 s on 16 vCPUs (AMD EPYC).", "r²SCAN+rVV10 relaxation of a slab in our DFT code, 3 runs (40 to 202 atoms): 28 to 225 s each on 16 vCPUs (AMD EPYC).", "r²SCAN+rVV10 single point of a slab in our DFT code, 3 runs (40 to 202 atoms): 43 to 316 s each on 16 vCPUs (AMD EPYC, Intel Xeon)."]}